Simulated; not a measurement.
{"material": "F-43m GaN(110) on F-43m InAs(110)", "family": "junctions of semiconductors and insulators", "design": {"substrate": "InAs", "film": "GaN F-43m", "fit": 1}, "method": "One abrupt interface between two stoichiometric slabs in vacuum, at 0 K, with the film strained to the substrate. Indices are on the axes of each space group's standard setting. Each crystal was relaxed beforehand in r²SCAN+rVV10 in VASP. The learned potential PET-MAD ranked its faces and endings, and with D3 chose the arrangement, and but for magnetic metals and some other magnets set the film's thinning and inner displacements and each slab's far face, which DFT holds as they are. r²SCAN+rVV10 in our DFT code (PAW, 480 eV, dipole correction) relaxed up to 6 Å on each side of the interface, and the same atoms of each slab alone, for up to three pairs of endings. The values are those of the pair with the highest work of separation less the cost of its two cuts, which is the potential's less what the bare slabs gain in DFT. Band edges are those of the unstrained bulk crystals in HSE06, plus any spin–orbit shift from r²SCAN in VASP, lined up by the atoms' potentials in each slab's middle, and followed to the interface along any field there.", "check_against_measurements": {"summary": "The valence offsets were compared with published measurements on 103 pairs, whatever face was measured, and the conduction offsets on 40, many of them derived from measured gaps. They were 0.91 and 0.93 eV off (root mean square). Half of the valence offsets were within 0.38 eV, but 19 missed by over 1 eV, and the worst by 3.9 eV. Sorted afterwards, those with a face that is said to be made neutral by a partly filled plane, or with a warning of a field, did no better than predicting no change, and those with a gap of over 6 eV were about 1.2 eV off. The work and the dipole are unchecked. About a fifth of the library was added after this comparison: most of its magnets, ordered alloys and semimetals, every crystal of over 24 atoms, and those with Pr, Nd or a noble gas.", "properties": {"valence offset": {"bar": "missed, with a mean error in a change of 0.92 eV, against a bar of 0.35 and 1.76 for predicting no change", "least_change_taken_as_resolved": "0.95 eV"}, "conduction offset": {"bar": "missed, with a mean error in a change of 0.70 eV, against a bar of 0.35 and 1.42 for predicting no change", "least_change_taken_as_resolved": "0.95 eV"}}}, "known_limit": "Our DFT code often warns that a k-mesh, which is shifted off Γ, lacks the crystal's symmetry. For 107 bulk crystals with that warning, the HSE06 gaps were within 0.1 eV of VASP's. Its effect on the slabs is untested.", "warnings": ["Nothing tests how far the two crystals would react in time, or whether this interface could be grown. Other faces, endings or oxygen contents can give very different values."], "caution": "Some of these results are doubtful; see the notes after them.", "substrate": {"formula": "InAs", "space_group": "F-43m", "lattice_lengths_A": [6.088, 6.088, 6.088], "face": "(110)", "cells_in_the_ending": 1, "outer_planes_before_relaxing": "InAs, InAs at 2.2 Å", "on_the_relaxed_bare_face": "each element's outermost atom lies at a depth of 0.0 Å for As and 0.7 Å for In", "hse06_gap_eV": 0.29, "r2scan_rvv10_gap_without_spin_orbit_coupling_eV": 0.12, "spin_orbit_coupling_included": true, "bare_ionisation_energy_eV": 5.13, "bare_electron_affinity_eV": 4.84}, "film": {"formula": "GaN", "space_group": "F-43m", "lattice_lengths_A": [4.497, 4.497, 4.497], "face": "(110)", "cells_in_the_ending": 1, "outer_planes_before_relaxing": "GaN, GaN at 1.6 Å", "on_the_relaxed_bare_face": "each element's outermost atom lies at a depth of 0.0 Å for N and 0.2 Å for Ga", "note": "The lattice lengths are the unstrained crystal's, and the bare levels the strained film's.", "hse06_gap_eV": 3.0, "r2scan_rvv10_gap_without_spin_orbit_coupling_eV": 2.14, "spin_orbit_coupling_included": true, "bare_ionisation_energy_eV": 6.61, "bare_electron_affinity_eV": 3.6}, "fit": "2 cells of GaN(110) on 1 of InAs(110), with [001] along [1-10], in 26.2 Å² and 70 atoms; the film is strained by −4.3% and −4.3% in the plane and +2.7% along its normal", "values": {"valence_offset_eV": -1.28, "conduction_offset_eV": 1.43, "work_of_separation_J_per_m2": 1.21, "shortest_distance_across_A": 2.25, "interface_dipole_eV": 0.19, "alignment": "straddling (type I), with the lower conduction edge in InAs and the higher valence edge in InAs"}, "standard_errors": {}, "definitions": {"valence_offset_eV": "The film's valence edge less the substrate's.", "conduction_offset_eV": "The film's conduction edge less the substrate's.", "work_of_separation_J_per_m2": "The energy to part the interface into two relaxed slabs, with the film still strained.", "shortest_distance_across_A": "The shortest distance between an atom of the substrate and one of the film.", "interface_dipole_eV": "How far joining raises the film's levels against the substrate's, from where a common vacuum level puts them."}, "search": ["the learned potential PET-MAD, with D3's dispersion, relaxed 32 placings, and has a work of separation of 1.21 J/m² for this one", "InAs ends, before relaxing and in one cell of its face, in InAs, InAs at 2.2 Å", "GaN ends, before relaxing and in one cell of its face, in GaN, GaN at 1.6 Å"], "other_endings": [], "bonding": "shortest distance across 2.25 Å (N–In, the film's atom first); contacts within 1.17 times their covalent radii and 0.7 Å of both atoms' shortest: N–In 3.8 per nm² at 2.25 Å, Ga–As 3.8 per nm² at 2.42 Å", "structure": {"cell_A": [[4.305, 0.0, 0.0], [0.0, 6.088, 0.0], [0.0, 0.0, 56.0]], "symbols": "In As In As In As In As In As In As In As In As In As In As In As Ga N Ga N Ga N Ga N Ga N Ga N Ga N Ga N Ga N Ga N Ga N Ga N Ga N Ga N Ga N Ga N Ga N Ga N Ga N Ga N Ga N Ga N Ga N Ga N", "substrate_atoms": 22, "positions_from_the_learned_potential_A": [[0.0, 0.43, 7.77], [2.16, 1.72, 7.03], [2.16, 3.03, 9.35], [0.01, 4.55, 9.47], [0.0, 0.02, 11.62], [2.16, 1.55, 11.56], [2.15, 3.04, 13.74], [0.0, 4.57, 13.74], [4.3, 6.09, 15.89], [2.15, 1.52, 15.89], [2.15, 3.04, 18.04], [4.3, 4.57, 18.04], [0.0, 0.0, 20.19], [2.15, 1.52, 20.19], [2.15, 3.04, 22.35], [0.0, 4.57, 22.35], [4.3, 6.08, 24.51], [2.15, 1.5, 24.47], [2.14, 3.06, 26.57], [4.3, 4.52, 26.64], [0.03, 0.07, 28.68], [2.15, 1.48, 28.62], [0.91, 0.11, 48.72], [1.87, 1.63, 48.97], [2.87, 4.68, 47.31], [3.99, 0.11, 47.26], [0.72, 0.11, 45.62], [1.85, 4.68, 45.64], [2.86, 4.68, 44.01], [3.99, 0.11, 44.01], [0.71, 0.11, 42.38], [1.84, 4.68, 42.37], [2.86, 1.63, 40.74], [3.99, 0.11, 40.74], [0.71, 0.11, 39.11], [1.84, 1.63, 39.11], [2.86, 4.68, 37.48], [3.99, 0.11, 37.47], [0.71, 0.12, 35.84], [1.83, 4.68, 35.86], [2.87, 4.68, 34.26], [4.0, 0.11, 34.2], [0.72, 0.14, 32.55], [1.81, 4.68, 32.64], [3.04, 4.63, 31.24], [3.96, 0.1, 30.9], [0.91, 3.15, 48.72], [1.87, 4.67, 48.97], [2.87, 1.63, 47.31], [3.99, 3.15, 47.26], [0.72, 3.16, 45.62], [1.85, 1.63, 45.64], [2.86, 1.63, 44.01], [3.99, 3.16, 44.01], [0.71, 3.16, 42.38], [1.84, 1.63, 42.37], [2.86, 4.68, 40.74], [3.99, 3.16, 40.74], [0.71, 3.16, 39.11], [1.84, 4.68, 39.11], [2.86, 1.63, 37.48], [3.99, 3.16, 37.47], [0.71, 3.15, 35.85], [1.84, 1.63, 35.84], [2.86, 1.63, 34.21], [3.99, 3.15, 34.23], [0.71, 3.13, 32.59], [1.85, 1.63, 32.56], [2.89, 1.7, 30.92], [4.05, 3.15, 30.96]], "relaxed_positions_A": [[0.0, 0.43, 7.77], [2.16, 1.72, 7.03], [2.16, 3.03, 9.35], [0.01, 4.55, 9.47], [0.0, 0.02, 11.62], [2.16, 1.55, 11.56], [2.15, 3.04, 13.74], [0.0, 4.57, 13.74], [4.3, 6.09, 15.89], [2.15, 1.52, 15.89], [2.15, 3.04, 18.04], [4.3, 4.57, 18.04], [0.0, 0.0, 20.19], [2.15, 1.52, 20.19], [2.15, 3.04, 22.35], [0.0, 4.57, 22.35], [4.3, 6.08, 24.51], [2.15, 1.5, 24.47], [2.16, 3.06, 26.57], [4.31, 4.52, 26.65], [0.03, 0.08, 28.69], [2.14, 1.5, 28.63], [0.91, 0.11, 48.74], [1.87, 1.63, 48.99], [2.87, 4.68, 47.33], [3.99, 0.11, 47.28], [0.72, 0.11, 45.64], [1.85, 4.68, 45.66], [2.86, 4.68, 44.03], [3.99, 0.11, 44.03], [0.71, 0.11, 42.4], [1.84, 4.68, 42.4], [2.86, 1.64, 40.76], [3.99, 0.11, 40.76], [0.71, 0.11, 39.13], [1.84, 1.64, 39.13], [2.86, 4.68, 37.5], [3.99, 0.11, 37.5], [0.7, 0.12, 35.86], [1.83, 4.68, 35.88], [2.87, 4.68, 34.27], [4.0, 0.12, 34.21], [0.71, 0.14, 32.55], [1.81, 4.69, 32.65], [3.03, 4.63, 31.23], [3.96, 0.1, 30.9], [0.91, 3.16, 48.74], [1.87, 4.68, 48.99], [2.87, 1.63, 47.33], [3.99, 3.16, 47.28], [0.72, 3.16, 45.64], [1.85, 1.64, 45.66], [2.86, 1.64, 44.03], [3.99, 3.16, 44.03], [0.71, 3.16, 42.4], [1.84, 1.64, 42.4], [2.86, 4.68, 40.76], [3.99, 3.16, 40.76], [0.71, 3.16, 39.13], [1.84, 4.68, 39.13], [2.86, 1.64, 37.5], [3.99, 3.16, 37.5], [0.71, 3.15, 35.87], [1.84, 1.63, 35.86], [2.86, 1.64, 34.22], [3.99, 3.16, 34.25], [0.7, 3.14, 32.59], [1.85, 1.64, 32.57], [2.89, 1.71, 30.93], [4.05, 3.17, 30.95]], "largest_force_eV_per_A": 0.03}, "notes_on_the_results": {"warnings": ["r²SCAN all but closes InAs's gap, so its edges are less sure."]}, "run_times": ["structure search with the learned potential PET-MAD and D3 (70 atoms): 172 s on 16 vCPUs (Intel Xeon).", "r²SCAN+rVV10 potentials and edges of a bulk crystal in our DFT code, 2 runs (2 atoms): 4 to 6 s each on 16 vCPUs (AMD EPYC).", "HSE06 band edges of a bulk crystal in our DFT code, 2 runs (2 atoms): 4 to 6 s each on 16 vCPUs (AMD EPYC).", "r²SCAN+rVV10 relaxation of a slab in our DFT code, 3 runs (22 to 70 atoms): 27 to 103 s each on 16 vCPUs (AMD EPYC).", "r²SCAN+rVV10 single point of a slab in our DFT code, 3 runs (22 to 70 atoms): 12 to 68 s each on 16 vCPUs (AMD EPYC)."]}